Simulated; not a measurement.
{"material": "Cmcm TiSi₂(021) on R-3c LaAlO₃(11-20)", "family": "metals on semiconductors and insulators", "design": {"substrate": "LaAlO3", "film": "TiSi2 Cmcm", "fit": 1}, "method": "One abrupt interface between two stoichiometric slabs in vacuum, at 0 K, with the film strained to the substrate. Indices are on the axes of each space group's standard setting. Each crystal was relaxed beforehand in r²SCAN+rVV10 in VASP. The learned potential PET-MAD ranked its faces and endings, and with D3 chose the arrangement, and but for magnetic metals and some other magnets set the film's thinning and inner displacements and each slab's far face, which DFT holds as they are. r²SCAN+rVV10 in our DFT code (PAW, 480 eV, dipole correction) relaxed up to 6 Å on each side of the interface, and the same atoms of each slab alone, for up to three pairs of endings. The values are those of the pair with the highest work of separation less the cost of its two cuts, which is the potential's less what the bare slabs gain in DFT. Band edges are those of the unstrained bulk crystals in HSE06, plus any spin–orbit shift from r²SCAN in VASP, lined up by the atoms' potentials in each slab's middle, and followed to the interface along any field there.", "check_against_measurements": {"summary": "The barriers were compared with published measurements on 249 pairs, whatever face was measured and with a pair's two barriers related by its measured gap, and were 0.45 eV off for electrons and 0.53 for holes (root mean square), with the largest misses on wide gaps. Their differences between two substrates under one metal beat predicting none, though for electrons only narrowly without the gaps of over 5 eV, but those between two metals on one substrate didn't: they were 0.44 eV off against 0.38, though 70% of those measured at 0.2 eV or more had the right sign. The works were compared with those of 62 pairs, mostly from liquid drops on ceramics or glass and then raised by 28% (the median by which the solid metals' calculated surface energies exceed their liquids' measured surface tensions), and were 0.76 J/m² too high on average, most of all on nitrides, SiC and diamond, and their differences were worse than predicting none (1.04 against 0.54 J/m²). The dipole is unchecked. Where two metals' barriers were calculated to differ by 0.65 eV or more, the measured difference was typically a third of that, so a ranking of metals is the calculation's, and may not hold in real contacts. The 25 electron barriers that were calculated at 0.6 eV or less, with 1.5 eV or more for holes, were 0.5 eV too low on average. About a fifth of the library was added after this comparison: most of its magnets, ordered alloys and semimetals, every crystal of over 24 atoms, and those with Pr, Nd or a noble gas. Eleven electron barriers with those metals, seven of them Cr's, were then 0.77 eV off, or 0.43 without Cr on BN, which was 2.2 eV too low. Three more were stopped unfinished.", "properties": {"electron barrier": {"bar": "missed, with an error in a change of substrate of 0.63 eV, against a bar of 0.40 and 1.31 for predicting no change", "least_change_taken_as_resolved": "0.65 eV"}, "hole barrier": {"bar": "missed, with an error in a change of substrate of 0.80 eV, against a bar of 0.40 and 1.71 for predicting no change", "least_change_taken_as_resolved": "0.8 eV"}}, "failed": {"a barrier's change between two metals on one substrate": "an error of 0.44 eV, against a bar of 0.40 and 0.38 for predicting no change", "work of separation": "an error in a change of 1.04 J/m², against a bar of 0.45 and 0.54 for predicting no change"}}, "known_limit": "Against measurements of liquid metals on crystals with a gap, this method's works of separation did worse than predicting no change. They are those of ideal, clean faces, and can be many times the measured ones, above all on diamond, SiC and nitrides.", "warnings": ["Nothing tests how far the two crystals would react in time, or whether this interface could be grown. Other faces, endings or oxygen contents can give very different values."], "caution": "Some of these results are doubtful; see the notes after them.", "substrate": {"formula": "LaAlO3", "space_group": "R-3c", "lattice_lengths_A": [5.35, 5.35, 13.066], "face": "(11-20)", "cells_in_the_ending": 1, "outer_planes_before_relaxing": "O₂, La₂Al₂O at 1.4 Å, O at 1.6 Å, O₄ at 2.8 Å (the cut goes through a plane of O₄, and leaves it partly filled, with O₂)", "on_the_relaxed_bare_face": "each element's outermost atom lies at a depth of 0.0 Å for O, 0.9 Å for La and 1.1 Å for Al", "hse06_gap_eV": 5.24, "r2scan_rvv10_gap_without_spin_orbit_coupling_eV": 4.34, "spin_orbit_coupling_included": true, "bare_ionisation_energy_eV": 7.44, "bare_electron_affinity_eV": 2.19}, "film": {"formula": "TiSi2", "space_group": "Cmcm", "lattice_lengths_A": [3.522, 13.501, 3.563], "face": "(021)", "cells_in_the_ending": 1, "outer_planes_before_relaxing": "Si, Si at 0.4 Å, Ti₂ at 1.2 Å, Si at 1.9 Å", "on_the_relaxed_bare_face": "each element's outermost atom lies at a depth of 0.0 Å for Si and 1.0 Å for Ti", "note": "The lattice lengths are the unstrained crystal's, and the bare levels the strained film's.", "bare_work_function_eV": 4.88}, "fit": "3 cells of TiSi₂(021) on 2 of LaAlO₃(11-20), with [3-12] along [1-102], in 80.7 Å² and 212 atoms; the film is strained by +1.1% and −1.0% in the plane and −0.1% along its normal", "values": {"electron_barrier_eV": 1.13, "hole_barrier_eV": 4.11, "work_of_separation_J_per_m2": 1.35, "shortest_distance_across_A": 1.71, "interface_dipole_eV": 1.56}, "standard_errors": {"work_of_separation_J_per_m2": 0.08, "electron_barrier_eV": 0.03, "hole_barrier_eV": 0.03, "interface_dipole_eV": 0.08}, "definitions": {"electron_barrier_eV": "The substrate's conduction edge less the Fermi level.", "hole_barrier_eV": "The Fermi level less the substrate's valence edge.", "work_of_separation_J_per_m2": "The energy to part the interface into two relaxed slabs, with the film still strained.", "shortest_distance_across_A": "The shortest distance between an atom of the substrate and one of the film.", "interface_dipole_eV": "How far joining raises the film's levels against the substrate's, from where a common vacuum level puts them.", "standard_errors": "Rough allowances for tied endings, a field in a slab, charge in r²SCAN's bands or a semimetal's gap on the k-mesh. They aren't statistical, and leave out the method's own error."}, "search": ["the learned potential PET-MAD, with D3's dispersion, relaxed 32 placings of 3 pairs of endings, and has a work of separation of 1.69 J/m² for this one", "LaAlO₃ ends, before relaxing and in one cell of its face, in O₂, La₂Al₂O at 1.4 Å, O at 1.6 Å, O₄ at 2.8 Å (the cut goes through a plane of O₄, and leaves it partly filled, with O₂)", "TiSi₂ ends, before relaxing and in one cell of its face, in Si, Si at 0.4 Å, Ti₂ at 1.2 Å, Si at 1.9 Å"], "other_endings": ["in the same DFT with LaAlO₃ ending in O₂, La₂Al₂O at 1.2 Å, O at 1.4 Å, O₄ at 2.6 Å (the cut goes through a plane of O₄, and leaves it partly filled, with O₂), which ranks 0.00 J/m² behind: electron barrier 1.18 eV, hole barrier 4.06 eV, dipole +1.41 eV and work of separation 1.18 J/m², with a bare ionisation energy of 7.54 eV for LaAlO₃ and Si–O nearest across (its joined cell's furthest atom, of O, moved 0.47 Å)", "in the same DFT with LaAlO₃ ending in another arrangement of the same planes, which ranks 0.08 J/m² behind: electron barrier 1.15 eV, hole barrier 4.09 eV, dipole +1.34 eV and work of separation 1.22 J/m², with a bare ionisation energy of 7.64 eV for LaAlO₃ and Si–O nearest across (its joined cell's furthest atom, of O, moved 0.68 Å)", "another pair of endings ties with the first, in this ranking or in the potential's alone, so its values could have come first"], "bonding": "shortest distance across 1.71 Å (Si–O, the film's atom first); contacts within 1.17 times their covalent radii and 0.7 Å of both atoms' shortest: Si–O 5.0 per nm² at 1.71–1.75 Å, Si–La 3.7 per nm² at 3.25–3.30 Å, Ti–La 3.7 per nm² at 3.60–3.88 Å", "structure": {"cell_A": [[5.319, 7.558, 0.0], [-5.36, 7.558, 0.0], [0.0, 0.0, 44.8]], "symbols": "O O O La La Al Al O O O O O O La La Al Al O O O O O O La La Al Al O O O O O O La La Al Al O O O O O O La La Al Al O O O O O O La La Al Al O O O O O O La La Al Al O O O O O O La La Al Al O O O O O O La La Al Al O O O O O O La La Al Al O O O O O O La La Al Al O O O O O O La La Al Al O O O O O O La La Al Al O O O O O O La La Al Al O O O Si Si Ti Ti Si Si Si Si Ti Ti Si Si Si Si Ti Ti Si Si Si Si Ti Ti Si Si Si Si Ti Ti Si Si Si Si Ti Ti Si Si Si Si Ti Ti Si Si Si Si Ti Ti Si Si Si Si Ti Ti Si Si Si Si Ti Ti Si Si Si Si Ti Ti Si Si Si Si Ti Ti Si Si", "substrate_atoms": 140, "positions_from_the_learned_potential_A": [[-3.7, 7.58, 6.74], [1.63, 3.77, 6.79], [-0.2, 13.24, 7.59], [2.6, 5.68, 7.71], [-2.76, 9.45, 7.73], [-5.19, 7.53, 7.83], [0.12, 11.37, 7.86], [-0.13, 9.44, 7.76], [-1.45, 11.38, 8.94], [1.24, 7.45, 9.26], [3.96, 7.52, 9.02], [1.19, 3.87, 9.33], [-2.71, 9.45, 10.33], [-0.04, 9.44, 10.46], [-0.08, 13.25, 10.48], [-2.69, 11.33, 10.45], [2.64, 7.56, 10.45], [2.71, 5.67, 10.57], [-4.03, 7.65, 11.81], [-1.27, 11.23, 11.7], [1.44, 3.69, 11.92], [-1.36, 7.66, 11.8], [-0.04, 13.23, 12.98], [2.65, 5.67, 13.13], [-2.7, 9.45, 13.13], [5.32, 7.56, 13.13], [-0.03, 11.34, 13.13], [-0.03, 9.45, 13.28], [-1.44, 11.44, 14.39], [1.39, 7.45, 14.39], [4.06, 7.45, 14.54], [1.25, 3.89, 14.54], [-2.7, 9.45, 15.66], [-0.03, 9.45, 15.81], [-0.04, 13.23, 15.81], [2.66, 3.78, 15.81], [2.65, 7.56, 15.81], [2.65, 5.67, 15.96], [-4.1, 7.66, 17.07], [-1.29, 11.23, 17.07], [1.4, 3.67, 17.22], [-1.43, 7.66, 17.22], [-0.04, 13.23, 18.33], [2.65, 5.67, 18.48], [-2.7, 9.45, 18.48], [5.32, 7.56, 18.48], [-0.03, 11.34, 18.48], [-0.03, 9.45, 18.63], [-1.39, 11.42, 19.82], [1.42, 7.45, 19.71], [4.09, 7.47, 19.95], [1.27, 3.87, 19.88], [-2.7, 9.47, 21.09], [-0.06, 9.52, 21.13], [-0.05, 13.22, 21.17], [2.65, 3.8, 21.18], [2.63, 7.54, 21.15], [2.66, 5.67, 21.29], [-4.21, 7.6, 22.3], [-1.39, 11.31, 22.63], [1.37, 3.75, 22.53], [-1.57, 7.71, 22.68], [-0.04, 13.21, 23.77], [2.75, 5.64, 23.97], [-2.69, 9.56, 23.9], [-5.31, 7.58, 23.83], [0.08, 11.32, 23.89], [-0.05, 1.91, 23.86], [1.29, 7.38, 24.8], [1.05, 3.93, 25.16], [1.64, 7.58, 6.74], [1.61, 11.33, 6.79], [-0.18, 5.68, 7.59], [-2.74, 5.68, 7.71], [2.58, 9.45, 7.73], [0.15, 7.53, 7.83], [0.14, 3.81, 7.86], [-0.11, 1.88, 7.76], [-1.43, 3.82, 8.94], [-4.1, 7.45, 9.26], [-1.38, 7.52, 9.02], [1.17, 11.43, 9.33], [2.63, 9.45, 10.33], [-0.02, 1.88, 10.46], [-0.06, 5.69, 10.48], [-2.67, 3.77, 10.45], [-2.69, 7.56, 10.45], [-2.63, 5.67, 10.57], [1.31, 7.65, 11.81], [-1.25, 3.67, 11.7], [1.42, 11.25, 11.92], [3.98, 7.66, 11.8], [-0.02, 5.67, 12.98], [-2.68, 5.67, 13.13], [2.64, 9.45, 13.13], [-0.02, 7.56, 13.13], [-0.01, 3.78, 13.13], [-0.01, 1.89, 13.28], [-1.42, 3.89, 14.39], [-3.95, 7.45, 14.39], [-1.28, 7.45, 14.54], [1.23, 11.44, 14.54], [2.64, 9.45, 15.66], [-0.01, 1.89, 15.81], [-0.02, 5.67, 15.81], [2.64, 11.34, 15.81], [-2.69, 7.56, 15.81], [-2.68, 5.67, 15.96], [1.24, 7.66, 17.07], [-1.27, 3.67, 17.07], [1.38, 11.23, 17.22], [3.91, 7.66, 17.22], [-0.02, 5.67, 18.33], [-2.68, 5.67, 18.48], [2.64, 9.45, 18.48], [-0.02, 7.56, 18.48], [-0.01, 3.78, 18.48], [-0.01, 1.89, 18.63], [-1.38, 3.86, 19.81], [-3.93, 7.48, 19.72], [-1.26, 7.49, 19.94], [1.26, 11.42, 19.88], [2.66, 9.43, 21.07], [-0.03, 1.88, 21.13], [0.0, 5.66, 21.07], [2.63, 11.32, 21.16], [-2.72, 7.58, 21.15], [-2.66, 5.67, 21.27], [1.15, 7.65, 22.27], [-1.41, 3.65, 22.57], [1.3, 11.26, 22.5], [3.8, 7.57, 22.73], [-0.25, 5.67, 23.6], [-2.7, 5.66, 23.71], [2.6, 9.36, 23.88], [-0.03, 7.56, 23.62], [0.02, 3.78, 23.7], [-0.08, 9.45, 23.9], [-3.68, 7.54, 24.76], [1.68, 11.37, 25.05], [-1.22, 10.24, 38.06], [4.12, 6.12, 37.69], [0.56, 8.64, 37.02], [0.55, 11.83, 36.77], [-4.78, 6.85, 36.19], [-1.22, 10.01, 35.75], [-1.23, 12.25, 34.96], [0.56, 7.71, 34.56], [0.56, 10.26, 33.89], [0.55, 13.52, 33.62], [-1.22, 8.51, 33.01], [-1.23, 11.59, 32.64], [4.13, 6.25, 31.81], [0.57, 9.34, 31.44], [0.55, 11.87, 30.79], [-4.77, 7.57, 30.55], [-1.22, 10.09, 29.87], [-1.21, 13.16, 29.52], [0.56, 7.88, 28.79], [0.51, 10.95, 28.22], [0.5, 13.55, 27.74], [-1.19, 9.07, 27.41], [-1.27, 11.67, 26.62], [4.06, 7.57, 26.33], [2.34, 10.24, 38.06], [-3.0, 6.12, 37.69], [4.12, 8.64, 37.02], [-1.21, 4.27, 36.77], [-1.22, 6.85, 36.19], [2.34, 10.01, 35.75], [-2.99, 4.69, 34.96], [4.12, 7.71, 34.56], [-1.2, 2.7, 33.89], [-1.21, 5.96, 33.62], [2.34, 8.51, 33.01], [2.33, 11.59, 32.64], [-2.99, 6.25, 31.81], [-1.2, 1.78, 31.44], [-1.21, 4.33, 30.8], [-1.22, 7.56, 30.56], [2.35, 10.15, 29.89], [-2.99, 5.63, 29.47], [4.13, 7.82, 28.7], [-1.2, 3.47, 28.08], [-1.23, 6.06, 27.62], [2.36, 9.16, 27.58], [2.16, 11.73, 26.68], [-3.11, 7.61, 26.37], [0.58, 2.68, 38.06], [0.56, 6.12, 37.69], [-3.0, 8.64, 37.02], [2.35, 4.27, 36.77], [2.34, 6.85, 36.19], [0.58, 2.46, 35.75], [0.57, 4.69, 34.96], [-3.0, 7.71, 34.56], [-3.0, 10.26, 33.89], [2.35, 5.96, 33.62], [0.58, 0.95, 33.01], [0.57, 4.03, 32.64], [0.57, 6.25, 31.81], [-3.01, 9.34, 31.43], [2.35, 4.31, 30.78], [2.35, 7.57, 30.56], [0.56, 2.58, 29.87], [0.55, 5.63, 29.48], [-3.0, 7.88, 28.76], [2.38, 3.39, 28.23], [2.41, 5.98, 27.81], [0.55, 1.61, 27.51], [0.7, 4.33, 26.77], [0.77, 7.53, 26.42]], "relaxed_positions_A": [[-3.7, 7.58, 6.74], [1.63, 3.77, 6.79], [-0.2, 13.24, 7.59], [2.6, 5.68, 7.71], [-2.76, 9.45, 7.73], [-5.19, 7.53, 7.83], [0.12, 11.37, 7.86], [-0.13, 9.44, 7.76], [-1.45, 11.38, 8.94], [1.24, 7.45, 9.26], [3.96, 7.52, 9.02], [1.19, 3.87, 9.33], [-2.71, 9.45, 10.33], [-0.04, 9.44, 10.46], [-0.08, 13.25, 10.48], [-2.69, 11.33, 10.45], [2.64, 7.56, 10.45], [2.71, 5.67, 10.57], [-4.03, 7.65, 11.81], [-1.27, 11.23, 11.7], [1.44, 3.69, 11.92], [-1.36, 7.66, 11.8], [-0.04, 13.23, 12.98], [2.65, 5.67, 13.13], [-2.7, 9.45, 13.13], [5.32, 7.56, 13.13], [-0.03, 11.34, 13.13], [-0.03, 9.45, 13.28], [-1.44, 11.44, 14.39], [1.39, 7.45, 14.39], [4.06, 7.45, 14.54], [1.25, 3.89, 14.54], [-2.7, 9.45, 15.66], [-0.03, 9.45, 15.81], [-0.04, 13.23, 15.81], [2.66, 3.78, 15.81], [2.65, 7.56, 15.81], [2.65, 5.67, 15.96], [-4.1, 7.66, 17.07], [-1.29, 11.23, 17.07], [1.4, 3.67, 17.22], [-1.43, 7.66, 17.22], [-0.04, 13.23, 18.33], [2.65, 5.67, 18.48], [-2.7, 9.45, 18.48], [5.32, 7.56, 18.48], [-0.03, 11.34, 18.48], [-0.03, 9.45, 18.63], [-1.4, 11.42, 19.81], [1.43, 7.44, 19.68], [4.09, 7.47, 19.93], [1.28, 3.89, 19.86], [-2.71, 9.47, 21.03], [-0.05, 9.51, 21.16], [-0.06, 13.22, 21.18], [2.65, 3.8, 21.18], [2.64, 7.55, 21.16], [2.67, 5.67, 21.28], [-4.21, 7.59, 22.3], [-1.39, 11.28, 22.61], [1.36, 3.73, 22.51], [-1.57, 7.73, 22.69], [-0.06, 13.21, 23.73], [2.76, 5.65, 24.0], [-2.7, 9.57, 23.98], [-5.32, 7.57, 23.83], [0.09, 11.32, 23.87], [-0.03, 1.9, 23.87], [1.28, 7.37, 24.82], [1.09, 3.93, 25.16], [1.64, 7.58, 6.74], [1.61, 11.33, 6.79], [-0.18, 5.68, 7.59], [-2.74, 5.68, 7.71], [2.58, 9.45, 7.73], [0.15, 7.53, 7.83], [0.14, 3.81, 7.86], [-0.11, 1.88, 7.76], [-1.43, 3.82, 8.94], [-4.1, 7.45, 9.26], [-1.38, 7.52, 9.02], [1.17, 11.43, 9.33], [2.63, 9.45, 10.33], [-0.02, 1.88, 10.46], [-0.06, 5.69, 10.48], [-2.67, 3.77, 10.45], [-2.69, 7.56, 10.45], [-2.63, 5.67, 10.57], [1.31, 7.65, 11.81], [-1.25, 3.67, 11.7], [1.42, 11.25, 11.92], [3.98, 7.66, 11.8], [-0.02, 5.67, 12.98], [-2.68, 5.67, 13.13], [2.64, 9.45, 13.13], [-0.02, 7.56, 13.13], [-0.01, 3.78, 13.13], [-0.01, 1.89, 13.28], [-1.42, 3.89, 14.39], [-3.95, 7.45, 14.39], [-1.28, 7.45, 14.54], [1.23, 11.44, 14.54], [2.64, 9.45, 15.66], [-0.01, 1.89, 15.81], [-0.02, 5.67, 15.81], [2.64, 11.34, 15.81], [-2.69, 7.56, 15.81], [-2.68, 5.67, 15.96], [1.24, 7.66, 17.07], [-1.27, 3.67, 17.07], [1.38, 11.23, 17.22], [3.91, 7.66, 17.22], [-0.02, 5.67, 18.33], [-2.68, 5.67, 18.48], [2.64, 9.45, 18.48], [-0.02, 7.56, 18.48], [-0.01, 3.78, 18.48], [-0.01, 1.89, 18.63], [-1.38, 3.87, 19.8], [-3.91, 7.46, 19.7], [-1.25, 7.48, 19.94], [1.26, 11.44, 19.86], [2.65, 9.43, 21.01], [-0.04, 1.87, 21.17], [0.01, 5.66, 21.08], [2.62, 11.31, 21.16], [-2.72, 7.58, 21.16], [-2.64, 5.67, 21.27], [1.14, 7.64, 22.25], [-1.41, 3.63, 22.59], [1.29, 11.27, 22.47], [3.81, 7.6, 22.68], [-0.24, 5.67, 23.58], [-2.69, 5.66, 23.72], [2.64, 9.36, 24.03], [-0.02, 7.57, 23.61], [0.04, 3.78, 23.7], [-0.05, 9.45, 23.88], [-3.69, 7.52, 24.77], [1.64, 11.42, 25.03], [-1.22, 10.2, 38.12], [4.13, 6.08, 37.75], [0.56, 8.6, 37.08], [0.56, 11.79, 36.84], [-4.77, 6.81, 36.25], [-1.22, 9.97, 35.82], [-1.23, 12.21, 35.03], [0.57, 7.67, 34.63], [0.56, 10.22, 33.96], [0.55, 13.48, 33.69], [-1.22, 8.47, 33.07], [-1.22, 11.55, 32.71], [4.13, 6.21, 31.87], [0.57, 9.31, 31.46], [0.55, 11.87, 30.84], [-4.77, 7.55, 30.58], [-1.22, 10.09, 29.9], [-1.21, 13.19, 29.57], [0.56, 7.84, 28.79], [0.5, 10.97, 28.2], [0.53, 13.58, 27.79], [-1.2, 9.1, 27.44], [-1.25, 11.75, 26.64], [4.06, 7.56, 26.33], [2.34, 10.2, 38.12], [-2.99, 6.08, 37.75], [4.12, 8.6, 37.08], [-1.2, 4.23, 36.84], [-1.21, 6.81, 36.25], [2.34, 9.97, 35.82], [-2.99, 4.65, 35.03], [4.13, 7.67, 34.63], [-1.2, 2.66, 33.96], [-1.21, 5.92, 33.69], [2.34, 8.47, 33.07], [2.34, 11.55, 32.71], [-2.99, 6.21, 31.87], [-1.19, 1.76, 31.46], [-1.2, 4.33, 30.87], [-1.22, 7.53, 30.59], [2.35, 10.15, 29.92], [-2.97, 5.63, 29.53], [4.14, 7.84, 28.73], [-1.2, 3.47, 28.04], [-1.25, 6.04, 27.62], [2.35, 9.18, 27.61], [2.18, 11.71, 26.67], [-3.12, 7.58, 26.41], [0.58, 2.64, 38.12], [0.57, 6.08, 37.75], [-3.0, 8.6, 37.08], [2.36, 4.23, 36.84], [2.35, 6.81, 36.25], [0.58, 2.42, 35.82], [0.57, 4.65, 35.03], [-2.99, 7.67, 34.63], [-3.0, 10.22, 33.96], [2.35, 5.92, 33.69], [0.59, 0.91, 33.07], [0.58, 3.99, 32.71], [0.57, 6.21, 31.87], [-3.0, 9.31, 31.46], [2.36, 4.31, 30.84], [2.35, 7.55, 30.58], [0.56, 2.58, 29.9], [0.54, 5.62, 29.54], [-2.99, 7.87, 28.77], [2.39, 3.41, 28.2], [2.39, 6.02, 27.85], [0.56, 1.64, 27.53], [0.69, 4.36, 26.76], [0.77, 7.57, 26.44]], "largest_force_eV_per_A": 0.039}, "notes_on_the_results": {"warnings": ["LaAlO₃'s bare levels, and so the dipole, are those of its partly filled plane, and may be far from a real surface's. So may the line-up, where the crystals hardly bond."]}, "run_times": ["structure search with the learned potential PET-MAD and D3 (212 atoms): 556 s on 16 vCPUs (Intel Xeon).", "r²SCAN+rVV10 potentials and edges of a bulk crystal in our DFT code (10 atoms): 9 s on 16 vCPUs (Intel Xeon).", "HSE06 band edges of a bulk crystal in our DFT code (10 atoms): 6 s on 16 vCPUs (AMD EPYC).", "r²SCAN+rVV10 relaxation of a slab in our DFT code, 7 runs (72 to 212 atoms): 60 to 703 s each on 16 vCPUs (AMD EPYC).", "r²SCAN+rVV10 single point of a slab in our DFT code, 7 runs (72 to 212 atoms): 37 to 404 s each on 16 vCPUs (AMD EPYC, Intel Xeon)."]}